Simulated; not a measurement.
{"formula": "Hf2Nb2Pd", "space_group": "I4/mmm", "property": "Bader charges", "method": {"name": "r²SCAN, with Bader's analysis of the density", "program": "our DFT code", "known_error": "In our tests on over 100 crystals, our DFT code's and VASP's mean charges of an element differed by 0.01 e in the median, and by about 0.3 e at most, in perchlorates, where our DFT code's match a calculation with all the electrons."}, "notes": ["A Bader charge is not an oxidation state: in a salt it's usually smaller, and in an alloy it also counts how the atoms share the space.", "Our own script averages the atoms' charges, and gives any maximum of the density on a bond between two like atoms of a non-metal or metalloid to those atoms.", "Electrons between the atoms, as in an electride, count as an atom's unless the density has a maximum there.", "The values leave out spin–orbit coupling."], "values": {"mean_charges_e": {"Hf": 1.05, "Nb": -0.28, "Pd": -1.55}, "mean_basin_volumes_Å3": {"Hf": 16.1, "Nb": 19.3, "Pd": 22.6}}, "structure": {"cell": {"a": 3.347, "c": 16.656}, "sites": [["Hf", "4e", 0, 0, 0.4007], ["Nb", "4e", 0, 0, 0.2044], ["Pd", "2a", 0, 0, 0]], "relaxed_in": "r²SCAN", "starting_structure": "a guess, made by putting other elements into another crystal's structure, and relaxing or resizing it with learned potentials"}, "ground_state": {"method": "r²SCAN", "program": "our DFT code", "energy_above_hull_meV_per_atom": 0, "magnetic_order": "none"}, "run_times": {"this_property": ["Our DFT code, r²SCAN single point with Bader charges (5 atoms, 1,125 k-points): 21 s on 4 vCPUs (AMD EPYC)."]}}